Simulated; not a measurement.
{"formula": "SrY3Ir8", "space_group": "R3m", "property": "orbital make-up of the electronic states", "method": {"name": "r²SCAN, with Löwdin's projections of the states", "program": "our DFT code", "known_error": "In our tests on 61 crystals, our DFT code and VASP agreed within 0.05 eV on a centre and 1 point on a share nine times in ten, but another choice of orbitals often changes a share by 10 to 60% of itself, and typically moves a centre by 0.1 eV, or by 0.3 for an early metal's d and 0.7 for a metal's p."}, "notes": ["Our DFT code projects the states on free atoms' orbitals, made orthogonal by Löwdin's method, and our own script averages over energy, so counts and shares are approximate.", "A shell's centre is the mean energy of the middle 80% of its filled states, over all its element's atoms, and its marks are the means around their 10% and 90% points. Its count includes its share of the bonds, so a formally empty shell has one too.", "Energies are from the Fermi level, and states are counted down to −12 eV, or −17 for Y 4d. A shell may have gaps between its marks, so its centre is a mean and needn't be a level. Weight in a distant band can pull a mark far out, and the centre too.", "Densities of states are of both spins, and are converged to about 5%, except beside narrow peaks and in dips. Those at the Fermi level are averaged over about 0.1 eV, so beside a steep edge they take in its tail.", "The rest of the states lies in shells that aren't named, such as most elements' outer s, or in no orbital, as between the atoms. Most metals' empty p shells aren't projected on, so their neighbours' counts and shares take in part of that weight.", "The empty d shell of Sr is projected on for the shares, and not for the counts.", "The d shells of Sr and Y are wide enough to take in part of the neighbours' states, so their weight in the filled states and at the Fermi level can be too high.", "These states are calculated without spin–orbit coupling, which would split Ir 5d."], "structure": {"cell": {"a": 5.357, "c": 26.255}, "sites": [["Sr", "3a", 0, 0, 0], ["Y", "3a", 0, 0, 0.1244], ["Y", "3a", 0, 0, 0.5007], ["Y", "3a", 0, 0, 0.6264], ["Ir", "3a", 0, 0, 0.3129], ["Ir", "3a", 0, 0, 0.813], ["Ir", "9b", 0.1657, 0.8343, 0.3979], ["Ir", "9b", 0.1679, 0.8321, 0.8947]], "relaxed_in": "r²SCAN", "starting_structure": "a guess, made by putting other elements into a known structure and scaling its cell"}, "values": {"filled_shells": {"Y 4d": {"electrons_per_atom": 2.1, "centre_eV": -2.9, "lower_mark_eV": -5.4, "upper_mark_eV": -0.8}, "Ir 5d": {"electrons_per_atom": 8.0, "centre_eV": -2.87, "lower_mark_eV": -5.1, "upper_mark_eV": -0.6}}, "states_at_the_fermi_level_per_eV_per_atom": 0.73, "mean_states_per_eV_per_atom_in_ranges_from_the_fermi_level": {"−1.5 to 0 eV": 1.08, "−0.3 to 0 eV": 1.11, "0 to 0.3 eV": 0.46, "0 to 1.5 eV": 0.62}, "shares_at_the_fermi_level_percent": {"Ir 5d": 81, "Y 4d": 11, "Sr 4d": 2, "the rest": 6}, "states_at_the_fermi_level_per_eV_per_atom_of_its_element": {"Sr 4d": 0.19, "Y 4d": 0.32, "Ir 5d": 0.89}}, "ground_state": {"method": "r²SCAN", "program": "our DFT code", "energy_above_hull_meV_per_atom": 17, "magnetic_order": "none"}, "notes_on_the_results": {"notes": ["Within 1.5 eV of the Fermi level the density of states, per eV and atom and averaged over about 0.1 eV, is highest (1.60) at −0.90 eV. Within 1.5 eV of the Fermi level it is lowest (0.40) at +0.25 eV."]}, "run_times": {"this_property": ["Our DFT code, r²SCAN single point with density of states, 2 runs (12 atoms, 8×8×8 k-mesh, 15×15×15 k-mesh for the density of states): 81 s to 1.7 min each on 16 vCPUs (AMD EPYC).", "Of these, the runs added for the analysis of the shells (methods run: r²SCAN) used 22 vCPU-minutes.", "Of these, the runs added for the analysis of the Fermi level (methods run: r²SCAN) used 27 vCPU-minutes.", "A calculation may also rest on runs that weren't added for it."]}}